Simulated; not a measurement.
{"formula": "Ca8AuSb5", "space_group": "I-4", "property": "orbital make-up of the electronic states", "method": {"name": "r²SCAN+rVV10, with Löwdin's projections of the states", "program": "our DFT code", "known_error": "In our tests on 61 crystals, our DFT code and VASP agreed within 0.05 eV on a centre and 1 point on a share nine times in ten, but another choice of orbitals often changes a share by 10 to 60% of itself, and typically moves a centre by 0.1 eV, or by 0.3 for an early metal's d and 0.7 for a metal's p."}, "notes": ["Our DFT code projects the states on free atoms' orbitals, made orthogonal by Löwdin's method, and our own script averages over energy, so counts and shares are approximate.", "A shell's centre is the mean energy of the middle 80% of its filled states, over all its element's atoms, and its marks are the means around their 10% and 90% points. Its count includes its share of the bonds, so a formally empty shell has one too.", "Energies are from the valence-band top, and states are counted down to −12 eV, or −17 for Sb 5s and Sb 5p. A shell may have gaps between its marks, so its centre is a mean and needn't be a level. Weight in a distant band can pull a mark far out, and the centre too.", "The shares of the highest filled and the lowest empty state are means over any states that are degenerate with them. Those within 0.3 eV can differ, since a flatter band nearby can outweigh that state.", "The rest of the states lies in shells that aren't named, such as most elements' outer s, or in no orbital, as between the atoms. At the lowest empty state it is so large that the named shells are a poor description. Most metals' empty p shells aren't projected on, so their neighbours' counts and shares take in part of that weight.", "The empty d shell of Ca is projected on for the shares, and not for the counts.", "The d shell of Ca is wide enough to take in part of the neighbours' states, so its weight in the filled states can be too high.", "These states are calculated without spin–orbit coupling, which would split Au 5d and Sb 5p.", "The remaining notes are on the crystal's structure and ground state.", "Without spin–orbit coupling, a narrow gap in r²SCAN+rVV10 of a compound of Sb, Te, Hg or Tl can be too wide as well as too narrow.", "With spin–orbit coupling a gap in r²SCAN+rVV10 is usually too narrow, so it needn't be nearer the real one than the gap without."], "structure": {"cell": {"a": 9.39, "c": 9.395}, "sites": [["Ca", "8g", 0.0724, 0.329, 0.9525], ["Ca", "8g", 0.077, 0.1813, 0.3133], ["Au", "2a", 0, 0, 0], ["Sb", "2c", 0, 0.5, 0.25], ["Sb", "8g", 0.1317, 0.2506, 0.6328]], "relaxed_in": "r²SCAN+rVV10", "starting_structure": "a guess, made by putting other elements into another crystal's structure, and relaxing or resizing it with learned potentials"}, "values": {"filled_shells": {"Au 5d": {"electrons_per_atom": 9.9, "centre_eV": -4.16, "lower_mark_eV": -4.3, "upper_mark_eV": -4.1}, "Sb 5s": {"electrons_per_atom": 1.8, "centre_eV": -8.38, "lower_mark_eV": -8.8, "upper_mark_eV": -7.2}, "Sb 5p": {"electrons_per_atom": 4.9, "centre_eV": -1.45, "lower_mark_eV": -2.7, "upper_mark_eV": -0.4}}, "shares_within_0.3_eV_of_the_valence_band_top_percent": {"Sb 5p": 69, "Ca 3d": 26, "the rest": 4}, "shares_within_0.3_eV_of_the_conduction_band_bottom_percent": {"Ca 3d": 56, "Sb 5p": 7, "Sb 5s": 2, "the rest": 35}, "shares_of_the_highest_filled_state_percent": {"Sb 5p": 66, "Ca 3d": 29, "the rest": 5}, "shares_of_the_lowest_empty_state_percent": {"Ca 3d": 51, "Sb 5p": 7, "Sb 5s": 2, "the rest": 41}}, "ground_state": {"method": "r²SCAN+rVV10", "program": "our DFT code", "energy_above_hull_meV_per_atom": 22, "magnetic_order": "none"}, "run_times": {"this_property": ["Our DFT code, r²SCAN+rVV10 single point with density of states, 2 runs (14 atoms, 5×5×5 k-mesh, 9×9×9 k-mesh for the density of states): 73 to 75 s each on 16 vCPUs (AMD EPYC).", "Of these, the runs added for the analysis of the shells (methods run: r²SCAN+rVV10) used 20 vCPU-minutes.", "Of these, the runs added for the analysis of the band edges (methods run: r²SCAN+rVV10) used 19 vCPU-minutes.", "A calculation may also rest on runs that weren't added for it."]}}